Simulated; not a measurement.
{"material": "P6₃/mmc Ho(10-11) on Cmce P(010)", "family": "metals on semiconductors and insulators", "design": {"substrate": "P", "film": "Ho", "fit": 1}, "method": "One abrupt interface between two stoichiometric slabs in vacuum, at 0 K, with the film strained to the substrate. Indices are on the axes of each space group's standard setting. Each crystal was relaxed beforehand in r²SCAN+rVV10 in VASP. The learned potential PET-MAD ranked its faces and endings, and with D3 chose the arrangement, and but for magnetic metals and some other magnets set the film's thinning and inner displacements and each slab's far face, which DFT holds as they are. r²SCAN+rVV10 in our DFT code (PAW, 480 eV, dipole correction) relaxed up to 6 Å on each side of the interface, and the same atoms of each slab alone, for up to three pairs of endings. The values are those of the pair with the highest work of separation less the cost of its two cuts, which is the potential's less what the bare slabs gain in DFT. Band edges are those of the unstrained bulk crystals in HSE06, plus any spin–orbit shift from r²SCAN in VASP, lined up by the atoms' potentials in each slab's middle, and followed to the interface along any field there.", "check_against_measurements": {"summary": "The barriers were compared with published measurements on 249 pairs, whatever face was measured and with a pair's two barriers related by its measured gap, and were 0.45 eV off for electrons and 0.53 for holes (root mean square), with the largest misses on wide gaps. Their differences between two substrates under one metal beat predicting none, though for electrons only narrowly without the gaps of over 5 eV, but those between two metals on one substrate didn't: they were 0.44 eV off against 0.38, though 70% of those measured at 0.2 eV or more had the right sign. The works were compared with those of 62 pairs, mostly from liquid drops on ceramics or glass and then raised by 28% (the median by which the solid metals' calculated surface energies exceed their liquids' measured surface tensions), and were 0.76 J/m² too high on average, most of all on nitrides, SiC and diamond, and their differences were worse than predicting none (1.04 against 0.54 J/m²). The dipole is unchecked. Where two metals' barriers were calculated to differ by 0.65 eV or more, the measured difference was typically a third of that, so a ranking of metals is the calculation's, and may not hold in real contacts. The 25 electron barriers that were calculated at 0.6 eV or less, with 1.5 eV or more for holes, were 0.5 eV too low on average. About a fifth of the library was added after this comparison: most of its magnets, ordered alloys and semimetals, every crystal of over 24 atoms, and those with Pr, Nd or a noble gas. Eleven electron barriers with those metals, seven of them Cr's, were then 0.77 eV off, or 0.43 without Cr on BN, which was 2.2 eV too low. Three more were stopped unfinished.", "properties": {"electron barrier": {"bar": "missed, with an error in a change of substrate of 0.63 eV, against a bar of 0.40 and 1.31 for predicting no change", "least_change_taken_as_resolved": "0.65 eV"}, "hole barrier": {"bar": "missed, with an error in a change of substrate of 0.80 eV, against a bar of 0.40 and 1.71 for predicting no change", "least_change_taken_as_resolved": "0.8 eV"}}, "failed": {"a barrier's change between two metals on one substrate": "an error of 0.44 eV, against a bar of 0.40 and 0.38 for predicting no change", "work of separation": "an error in a change of 1.04 J/m², against a bar of 0.45 and 0.54 for predicting no change"}}, "known_limit": "Against measurements of liquid metals on crystals with a gap, this method's works of separation did worse than predicting no change. They are those of ideal, clean faces, and can be many times the measured ones, above all on diamond, SiC and nitrides. Where our DFT code holds a lanthanide's 4f shell in the core, it uses pslibrary's PAW files with an added f projector. That projector was set by agreement with VASP, so a repeat in VASP isn't wholly independent. Our DFT code often warns that a k-mesh, which is shifted off Γ, lacks the crystal's symmetry. For 107 bulk crystals with that warning, the HSE06 gaps were within 0.1 eV of VASP's. Its effect on the slabs is untested.", "warnings": ["The 4f electrons of Ho are held in the core, as for a trivalent atom, by pslibrary's PAW files with an added f projector that was set by agreement with VASP.", "Nothing tests how far the two crystals would react in time, or whether this interface could be grown. Other faces, endings or oxygen contents can give very different values."], "caution": "Some of these results are doubtful; see the notes after them.", "substrate": {"formula": "P", "space_group": "Cmce", "lattice_lengths_A": [3.287, 10.659, 4.484], "face": "(010)", "cells_in_the_ending": 1, "outer_planes_before_relaxing": "P₂, P₂ at 2.1 Å", "hse06_gap_eV": 0.39, "r2scan_rvv10_gap_without_spin_orbit_coupling_eV": 0.01, "spin_orbit_coupling_included": false, "bare_ionisation_energy_eV": 4.66, "bare_electron_affinity_eV": 4.27}, "film": {"formula": "Ho", "space_group": "P6_3/mmc", "lattice_lengths_A": [3.595, 3.595, 5.544], "face": "(10-11)", "cells_in_the_ending": 1, "outer_planes_before_relaxing": "Ho, Ho at 0.5 Å, Ho at 2.7 Å", "note": "The lattice lengths are the unstrained crystal's, and the bare levels the strained film's.", "bare_work_function_eV": 3.25}, "fit": "5 cells of Ho(10-11) on 8 of P(010), with [1-543] along [10-1], in 117.9 Å² and 210 atoms; the film is strained by +3.4% and −0.2% in the plane and −1.2% along its normal", "values": {"electron_barrier_eV": 0.29, "hole_barrier_eV": 0.11, "work_of_separation_J_per_m2": 2.45, "shortest_distance_across_A": 2.61, "interface_dipole_eV": -1.3}, "standard_errors": {"electron_barrier_eV": 0.2, "hole_barrier_eV": 0.2, "interface_dipole_eV": 0.2}, "definitions": {"electron_barrier_eV": "The substrate's conduction edge less the Fermi level.", "hole_barrier_eV": "The Fermi level less the substrate's valence edge.", "work_of_separation_J_per_m2": "The energy to part the interface into two relaxed slabs, with the film still strained.", "shortest_distance_across_A": "The shortest distance between an atom of the substrate and one of the film.", "interface_dipole_eV": "How far joining raises the film's levels against the substrate's, from where a common vacuum level puts them.", "standard_errors": "Rough allowances for tied endings, a field in a slab, charge in r²SCAN's bands or a semimetal's gap on the k-mesh. They aren't statistical, and leave out the method's own error."}, "search": ["the learned potential PET-MAD, with D3's dispersion, relaxed 32 placings, and has a work of separation of 2.43 J/m² for this one", "P ends, before relaxing and in one cell of its face, in P₂, P₂ at 2.1 Å", "Ho ends, before relaxing and in one cell of its face, in Ho, Ho at 0.5 Å, Ho at 2.7 Å", "the potential has no spin, and was given Y in place of Ho"], "other_endings": [], "bonding": "shortest distance across 2.61 Å (Ho–P, the film's atom first); contacts within 1.17 times their covalent radii and 0.7 Å of both atoms' shortest: Ho–P 28.0 per nm² at 2.61–3.30 Å", "structure": {"cell_A": [[6.574, 8.967, 0.0], [-6.574, 8.967, 0.0], [0.0, 0.0, 50.4]], "symbols": "P P P P P P P P P P P P P P P P P P P P P P P P P P P P P P P P P P P P P P P P P P P P P P P P P P P P P P P P P P P P P P P P P P P P P P P P P P P P P P P P P P P P P P P P P P P P P P P P P P P P P P P P P P P P P P P P P P P P P P P P P P P P P P P P P P P P P P P P P P P P P P P P P P P P P P P P P P P P P P P P Ho Ho Ho Ho Ho Ho Ho Ho Ho Ho Ho Ho Ho Ho Ho Ho Ho Ho Ho Ho Ho Ho Ho Ho Ho Ho Ho Ho Ho Ho Ho Ho Ho Ho Ho Ho Ho Ho Ho Ho Ho Ho Ho Ho Ho Ho Ho Ho Ho Ho", "substrate_atoms": 160, "positions_from_the_learned_potential_A": [[-1.65, 6.38, 6.8], [-3.3, 4.92, 6.79], [-1.65, 7.16, 8.89], [-3.3, 8.62, 8.88], [-3.29, 6.34, 12.1], [-1.64, 4.87, 12.1], [-3.29, 7.11, 14.21], [-1.64, 8.58, 14.21], [-1.64, 6.34, 17.43], [-3.29, 4.87, 17.43], [-1.64, 7.11, 19.54], [-3.29, 8.58, 19.54], [-3.29, 6.34, 22.76], [-1.64, 4.87, 22.76], [-3.29, 7.11, 24.87], [-1.64, 8.58, 24.87], [-1.59, 6.34, 28.24], [-3.22, 4.85, 28.26], [-1.64, 6.94, 30.38], [-3.2, 8.41, 30.2], [-1.65, 10.86, 6.8], [-3.3, 9.4, 6.79], [-1.65, 11.64, 8.89], [-3.3, 13.1, 8.88], [-3.29, 10.82, 12.1], [-1.64, 9.35, 12.1], [-3.29, 11.6, 14.21], [-1.64, 13.06, 14.21], [-1.64, 10.82, 17.43], [-3.29, 9.35, 17.43], [-1.64, 11.6, 19.54], [-3.29, 13.06, 19.54], [-3.29, 10.82, 22.76], [-1.64, 9.35, 22.76], [-3.29, 11.6, 24.87], [-1.64, 13.06, 24.87], [-1.66, 10.78, 27.96], [-3.19, 9.19, 27.97], [-1.69, 11.57, 30.07], [-3.29, 12.99, 30.11], [-4.94, 10.86, 6.8], [-0.01, 0.44, 6.79], [1.64, 2.67, 8.89], [-0.01, 4.14, 8.88], [0.0, 1.85, 12.1], [-4.93, 9.35, 12.1], [0.0, 2.63, 14.21], [1.64, 4.1, 14.21], [-4.93, 10.82, 17.43], [0.0, 0.39, 17.43], [1.64, 2.63, 19.54], [-0.0, 4.1, 19.54], [0.0, 1.85, 22.76], [-4.93, 9.35, 22.76], [0.0, 2.63, 24.87], [1.64, 4.1, 24.87], [-4.82, 10.66, 27.96], [0.02, 0.33, 27.84], [1.72, 2.49, 30.14], [0.03, 3.83, 29.89], [1.64, 6.38, 6.8], [-0.01, 4.92, 6.79], [1.64, 7.16, 8.89], [-0.01, 8.62, 8.88], [0.0, 6.34, 12.1], [1.64, 4.87, 12.1], [-0.0, 7.11, 14.21], [1.64, 8.58, 14.21], [1.64, 6.34, 17.43], [0.0, 4.87, 17.43], [1.64, 7.11, 19.54], [0.0, 8.58, 19.54], [0.0, 6.34, 22.76], [1.64, 4.87, 22.76], [-0.0, 7.11, 24.87], [1.64, 8.58, 24.87], [1.62, 6.46, 29.06], [0.19, 5.07, 28.04], [1.62, 6.19, 31.35], [0.5, 9.49, 30.29], [1.64, 10.86, 6.8], [-0.01, 9.4, 6.79], [1.64, 11.64, 8.89], [-0.01, 13.1, 8.88], [-0.0, 10.82, 12.1], [1.64, 9.35, 12.1], [0.0, 11.6, 14.21], [1.64, 13.06, 14.21], [1.64, 10.82, 17.43], [0.0, 9.35, 17.43], [1.64, 11.6, 19.54], [0.0, 13.06, 19.54], [-0.0, 10.82, 22.76], [1.64, 9.35, 22.76], [0.0, 11.6, 24.87], [1.64, 13.06, 24.87], [1.71, 11.22, 27.93], [0.17, 9.61, 28.11], [1.62, 11.98, 30.16], [-0.17, 13.28, 30.09], [1.64, 15.34, 6.8], [-0.01, 13.89, 6.79], [-4.94, 7.16, 8.89], [-0.01, 17.59, 8.88], [0.0, 15.31, 12.1], [1.64, 13.84, 12.1], [-0.0, 16.08, 14.21], [-4.93, 8.58, 14.21], [1.64, 15.31, 17.43], [0.0, 13.84, 17.43], [-4.93, 7.11, 19.54], [-0.0, 17.55, 19.54], [0.0, 15.31, 22.76], [1.64, 13.84, 22.76], [-0.0, 16.08, 24.87], [-4.93, 8.58, 24.87], [1.66, 15.26, 27.99], [-0.11, 13.93, 27.95], [-5.0, 7.09, 30.11], [-0.01, 17.55, 29.95], [-1.65, 15.34, 6.8], [3.28, 4.92, 6.79], [4.92, 7.16, 8.89], [3.28, 8.62, 8.88], [3.29, 6.34, 12.1], [-1.64, 13.84, 12.1], [3.29, 7.11, 14.21], [4.93, 8.58, 14.21], [-1.64, 15.31, 17.43], [3.29, 4.87, 17.43], [4.93, 7.11, 19.54], [3.29, 8.58, 19.54], [3.29, 6.34, 22.76], [-1.64, 13.84, 22.76], [3.29, 7.11, 24.87], [4.93, 8.58, 24.87], [-1.75, 15.43, 28.1], [3.12, 5.1, 28.15], [4.89, 7.28, 30.16], [2.67, 9.42, 30.42], [4.92, 10.86, 6.8], [3.28, 9.4, 6.79], [-1.65, 2.67, 8.89], [3.28, 13.1, 8.88], [3.29, 10.82, 12.1], [4.93, 9.35, 12.1], [3.29, 11.6, 14.21], [-1.64, 4.1, 14.21], [4.93, 10.82, 17.43], [3.29, 9.35, 17.43], [-1.64, 2.63, 19.54], [3.29, 13.06, 19.54], [3.29, 10.82, 22.76], [4.93, 9.35, 22.76], [3.29, 11.6, 24.87], [-1.64, 4.1, 24.87], [4.93, 10.75, 28.08], [3.13, 9.52, 28.22], [-1.43, 2.3, 30.21], [3.09, 13.59, 30.44], [-3.65, 11.66, 43.61], [-0.61, 2.7, 43.2], [1.4, 4.49, 41.02], [-2.13, 4.49, 40.55], [-0.16, 2.69, 38.21], [2.86, 4.49, 37.76], [-1.79, 4.49, 35.44], [1.32, 2.72, 35.06], [3.24, 4.53, 32.8], [-0.49, 4.66, 32.34], [2.93, 6.28, 43.61], [-0.61, 6.28, 43.2], [1.4, 8.07, 41.02], [-2.13, 8.08, 40.55], [-0.16, 6.28, 38.21], [2.86, 8.08, 37.76], [-1.77, 8.08, 35.4], [1.32, 6.27, 35.12], [3.43, 7.96, 32.57], [-0.15, 8.01, 32.38], [2.93, 9.87, 43.61], [-0.61, 9.87, 43.2], [1.4, 11.66, 41.02], [-2.13, 11.66, 40.55], [-0.16, 9.87, 38.21], [2.86, 11.66, 37.76], [-1.69, 11.64, 35.43], [1.4, 9.83, 35.05], [3.33, 11.49, 32.33], [-0.07, 11.43, 32.32], [2.93, 13.45, 43.61], [-0.61, 13.46, 43.2], [1.4, 15.25, 41.02], [4.44, 6.28, 40.55], [-0.16, 13.46, 38.21], [-3.71, 6.28, 37.76], [-1.69, 15.26, 35.43], [1.34, 13.42, 34.98], [-3.46, 6.33, 32.54], [-0.2, 15.08, 32.2], [-3.65, 8.07, 43.61], [-0.61, 17.04, 43.2], [-5.17, 9.87, 41.02], [4.44, 9.87, 40.55], [-0.16, 17.04, 38.21], [-3.71, 9.87, 37.76], [4.87, 9.9, 35.36], [-5.26, 8.12, 34.97], [-3.21, 10.04, 32.45], [0.01, 1.07, 32.25]], "relaxed_positions_A": [[-1.65, 6.38, 6.8], [-3.3, 4.92, 6.79], [-1.65, 7.16, 8.89], [-3.3, 8.62, 8.88], [-3.29, 6.34, 12.1], [-1.64, 4.87, 12.1], [-3.29, 7.11, 14.21], [-1.64, 8.58, 14.21], [-1.64, 6.34, 17.43], [-3.29, 4.87, 17.43], [-1.64, 7.11, 19.54], [-3.29, 8.58, 19.54], [-3.29, 6.34, 22.76], [-1.64, 4.87, 22.76], [-3.29, 7.11, 24.87], [-1.64, 8.58, 24.87], [-1.52, 6.45, 28.22], [-3.12, 4.9, 28.2], [-1.6, 7.06, 30.37], [-3.33, 8.42, 30.17], [-1.65, 10.86, 6.8], [-3.3, 9.4, 6.79], [-1.65, 11.64, 8.89], [-3.3, 13.1, 8.88], [-3.29, 10.82, 12.1], [-1.64, 9.35, 12.1], [-3.29, 11.6, 14.21], [-1.64, 13.06, 14.21], [-1.64, 10.82, 17.43], [-3.29, 9.35, 17.43], [-1.64, 11.6, 19.54], [-3.29, 13.06, 19.54], [-3.29, 10.82, 22.76], [-1.64, 9.35, 22.76], [-3.29, 11.6, 24.87], [-1.64, 13.06, 24.87], [-1.76, 10.7, 28.08], [-3.28, 9.08, 27.97], [-1.92, 11.13, 30.22], [-3.23, 12.81, 30.22], [-4.94, 10.86, 6.8], [-0.01, 0.44, 6.79], [1.64, 2.67, 8.89], [-0.01, 4.14, 8.88], [0.0, 1.85, 12.1], [-4.93, 9.35, 12.1], [0.0, 2.63, 14.21], [1.64, 4.1, 14.21], [-4.93, 10.82, 17.43], [0.0, 0.39, 17.43], [1.64, 2.63, 19.54], [0.0, 4.1, 19.54], [0.0, 1.85, 22.76], [-4.93, 9.35, 22.76], [0.0, 2.63, 24.87], [1.64, 4.1, 24.87], [-4.91, 10.56, 27.98], [-0.03, 0.18, 27.95], [1.65, 2.46, 30.14], [-0.05, 3.79, 29.91], [1.64, 6.38, 6.8], [-0.01, 4.92, 6.79], [1.64, 7.16, 8.89], [-0.01, 8.62, 8.88], [0.0, 6.34, 12.1], [1.64, 4.87, 12.1], [0.0, 7.11, 14.21], [1.64, 8.58, 14.21], [1.64, 6.34, 17.43], [0.0, 4.87, 17.43], [1.64, 7.11, 19.54], [0.0, 8.58, 19.54], [0.0, 6.34, 22.76], [1.64, 4.87, 22.76], [0.0, 7.11, 24.87], [1.64, 8.58, 24.87], [1.68, 6.32, 28.92], [0.13, 5.02, 28.04], [1.59, 6.14, 31.27], [0.5, 9.56, 30.3], [1.64, 10.86, 6.8], [-0.01, 9.4, 6.79], [1.64, 11.64, 8.89], [-0.01, 13.1, 8.88], [0.0, 10.82, 12.1], [1.64, 9.35, 12.1], [0.0, 11.6, 14.21], [1.64, 13.06, 14.21], [1.64, 10.82, 17.43], [0.0, 9.35, 17.43], [1.64, 11.6, 19.54], [0.0, 13.06, 19.54], [0.0, 10.82, 22.76], [1.64, 9.35, 22.76], [0.0, 11.6, 24.87], [1.64, 13.06, 24.87], [1.67, 11.26, 27.94], [0.15, 9.61, 28.12], [1.66, 12.12, 30.14], [0.01, 13.56, 30.22], [1.64, 15.34, 6.8], [-0.01, 13.89, 6.79], [-4.94, 7.16, 8.89], [-0.01, 17.59, 8.88], [0.0, 15.31, 12.1], [1.64, 13.84, 12.1], [0.0, 16.08, 14.21], [-4.93, 8.58, 14.21], [1.64, 15.31, 17.43], [0.0, 13.84, 17.43], [-4.93, 7.11, 19.54], [0.0, 17.55, 19.54], [0.0, 15.31, 22.76], [1.64, 13.84, 22.76], [0.0, 16.08, 24.87], [-4.93, 8.58, 24.87], [1.68, 15.25, 27.99], [-0.12, 13.88, 28.05], [-4.96, 6.9, 30.13], [0.02, 17.41, 30.1], [-1.65, 15.34, 6.8], [3.28, 4.92, 6.79], [4.92, 7.16, 8.89], [3.28, 8.62, 8.88], [3.29, 6.34, 12.1], [-1.64, 13.84, 12.1], [3.29, 7.11, 14.21], [4.93, 8.58, 14.21], [-1.64, 15.31, 17.43], [3.29, 4.87, 17.43], [4.93, 7.11, 19.54], [3.29, 8.58, 19.54], [3.29, 6.34, 22.76], [-1.64, 13.84, 22.76], [3.29, 7.11, 24.87], [4.93, 8.58, 24.87], [-1.76, 15.37, 28.17], [3.21, 4.91, 28.21], [4.85, 7.17, 30.27], [2.64, 9.4, 30.43], [4.92, 10.86, 6.8], [3.28, 9.4, 6.79], [-1.65, 2.67, 8.89], [3.28, 13.1, 8.88], [3.29, 10.82, 12.1], [4.93, 9.35, 12.1], [3.29, 11.6, 14.21], [-1.64, 4.1, 14.21], [4.93, 10.82, 17.43], [3.29, 9.35, 17.43], [-1.64, 2.63, 19.54], [3.29, 13.06, 19.54], [3.29, 10.82, 22.76], [4.93, 9.35, 22.76], [3.29, 11.6, 24.87], [-1.64, 4.1, 24.87], [4.93, 10.66, 28.11], [3.06, 9.52, 28.22], [-1.48, 2.2, 30.25], [3.36, 13.64, 30.4], [-3.59, 11.7, 43.45], [-0.55, 2.74, 43.04], [1.46, 4.53, 40.86], [-2.08, 4.53, 40.39], [-0.1, 2.74, 38.05], [2.92, 4.53, 37.6], [-1.75, 4.54, 35.36], [1.29, 2.74, 35.03], [3.17, 4.59, 32.84], [-0.48, 4.66, 32.34], [2.98, 6.32, 43.45], [-0.55, 6.33, 43.04], [1.46, 8.12, 40.86], [-2.08, 8.12, 40.39], [-0.1, 6.33, 38.05], [2.92, 8.12, 37.6], [-1.77, 8.13, 35.3], [1.29, 6.35, 35.09], [3.39, 7.95, 32.57], [-0.06, 8.05, 32.38], [2.98, 9.91, 43.45], [-0.55, 9.91, 43.04], [1.46, 11.71, 40.86], [-2.08, 11.71, 40.39], [-0.1, 9.91, 38.05], [2.92, 11.71, 37.6], [-1.71, 11.67, 35.32], [1.38, 9.9, 34.97], [3.29, 11.52, 32.29], [-0.16, 11.59, 32.15], [2.98, 13.5, 43.45], [-0.55, 13.5, 43.04], [1.46, 15.29, 40.86], [4.5, 6.33, 40.39], [-0.1, 13.5, 38.05], [-3.65, 6.33, 37.6], [-1.7, 15.3, 35.39], [1.39, 13.48, 34.95], [-3.39, 6.4, 32.47], [-0.13, 15.23, 32.31], [-3.59, 8.12, 43.45], [-0.55, 17.09, 43.04], [-5.12, 9.91, 40.86], [4.5, 9.91, 40.39], [-0.1, 17.09, 38.05], [-3.65, 9.91, 37.6], [4.84, 9.95, 35.3], [-5.21, 8.15, 34.96], [-3.3, 10.04, 32.43], [-0.03, 1.09, 32.29]], "largest_force_eV_per_A": 0.037}, "notes_on_the_results": {"warnings": ["r²SCAN all but closes P's gap, so its edges are less sure.", "The Fermi level has reached r²SCAN's own valence band, whose carriers hold it back, so the barriers are less sure. The edges are read just behind the relaxed atoms.", "The joined cell has rearranged, moving an atom of P in P by 1.4 Å, and another search could end elsewhere.", "The crystals have begun to react or mix, and the values include that. These atoms have lost at least half of their shortest bonds to their own crystal, and are bonded to the other: 1 P of P (from P to Ho)."]}, "run_times": ["structure search with the learned potential PET-MAD and D3 (210 atoms): 534 s on 16 vCPUs (Intel Xeon).", "r²SCAN+rVV10 potentials and edges of a bulk crystal in our DFT code (4 atoms): 6 s on 16 vCPUs (AMD EPYC).", "HSE06 band edges of a bulk crystal in our DFT code (4 atoms): 7 s on 16 vCPUs (AMD EPYC).", "r²SCAN+rVV10 relaxation of a slab in our DFT code, 3 runs (50 to 210 atoms): 71 to 744 s each on 16 vCPUs (AMD EPYC, Intel Xeon).", "r²SCAN+rVV10 single point of a slab in our DFT code (210 atoms): 513 s on 60 vCPUs (Intel Xeon).", "r²SCAN+rVV10 single point of a slab in our DFT code, 2 runs (50 to 160 atoms): 91 to 272 s each on 16 vCPUs (AMD EPYC, Intel Xeon)."]}